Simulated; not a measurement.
{"title": "C dissolved in NbSi₂, between its sites and at its vacancies", "series": ["C in silicides, at vacancies", "C in silicides, between the sites", "Light impurities in NbSi₂, at Nb vacancies", "Light impurities in NbSi₂, at Si vacancies", "Light impurities in NbSi₂, between the sites"], "method": "Plane-wave PAW DFT in VASP 6.6.1, in a neutral periodic cell of the ideal crystal, of fixed size, with no spin–orbit coupling. The supercells have no spin, though PBEsol tested the guest's main structures for a moment. The learned potentials PET-OMat-S 1.0 and PET-MAD-S 1.6 proposed structures and shaped the optimiser's steps, and give none of the values. r²SCAN relaxed them with quicker settings: a coarse 2×2×2 k-mesh, a smearing of 0.2 eV, a cutoff of 400 eV, and softer PAW datasets, some with fewer semicore shells. Those also gave the guest's force constants, by central differences with the host held still. Its final energies are single points at 500 eV, with the recommended or harder datasets, on a 5×4×4 mesh in the coarse mesh's density (Harris's energy), extrapolated from a smearing of 0.1 eV to none. For those each structure was given any symmetry that it had within 0.1 Å, and stretched to those datasets' lattice, which was relaxed at 800 eV. r²SCAN+rVV10, PBEsol and RPBE gave single points at those structures on the coarse mesh, stretched to each one's own lattice (for r²SCAN+rVV10 only to first order, by the pressure), and take r²SCAN's correction for the mesh and its force constants. Each relaxed its own gases and elements.", "search": "Each potential relaxed the guest from starts all over the crystal and within 2.8 Å of each vacancy, and shook the lowest forms. Forms with a neighbour of another element in the vacancy, and the guest at that neighbour's site, were also sought. r²SCAN screened the unlike low ones by single points, and relaxed the likeliest. A lower form can be missed, and the guest meets no other defect or guest. Twenty random cases were searched again, harder and from another seed but with the same potentials. They gave no lower interstitial, and one trap that was 0.04 eV lower. ", "definitions": "A solution energy is that of putting one guest atom in the crystal, in the lowest form found, and is positive where that costs energy. It's static unless it has the zero-point energies, of the guest and the gas alone. At a vacancy the guest may take the empty site or lie beside it, and the removed atom joins its own pure element (body-centred cubic Nb; diamond-cubic Si), so those energies are lower in a crystal that is poor in that element, and the sites are not for one equilibrium. A binding energy is that gained when an interstitial guest meets a vacancy that is already there. A solubility is the guests per host atom in equilibrium with 1 bar of each named gas, for an ideal gas and guests that don't meet. Above about −2 it only says how far the guest's activity must fall for the solution to be dilute, and any compound that the guest forms with the host would cap it. Values at a temperature count the guest's own harmonic vibrations and its equivalent places, but not the host's vibrations, expansion, melting or changes of phase, which can be worth a decade or two. A relaxation volume is the defect's swelling of the crystal at a fixed shape: the rise in the cell's pressure times its volume, over the bulk modulus for an even scaling of the perfect crystal. A free crystal's can differ much where the crystal is anisotropic or its atoms shift under pressure, and a small one even in sign. The strain energy is roughly what the even swelling would release, and hasn't been taken off.", "known_errors": "We found no sound measurement for this sort of guest and host, so these values are unchecked. In tests, a still finer mesh moved solution and binding energies by up to 0.07 eV (6%) in eight cases, harder datasets at 600 eV by up to 0.04 eV (1%) in six, and a self-consistent density moved five solution energies by up to 0.03 eV (1%). Seventeen metals' vacancies were within 3% of a second program's. The fine mesh's own correction can be 0.6 eV (20 to 60%), so the other methods, which borrow it, aren't wholly independent. The cell's size wasn't tested. Relaxation volumes come from the coarse mesh, and were up to 12% off for five interstitials, and probably about 20% for copper's vacancy, though one doubtful test gave 50%.", "host": {"name": "NbSi₂", "structure": "CrSi₂ type", "space_group": "P6_222 (180)", "r²SCAN lattice constants, Å": [4.794, 4.794, 6.579], "r²SCAN bulk modulus, under a uniform stretch with no relaxation, GPa": 185, "supercell": "162 sites, about 13 Å or more from their images", "formation energy, eV per atom": {"r²SCAN": -0.53, "r²SCAN+rVV10": -0.56, "PBEsol": -0.66, "RPBE": -0.53}, "r²SCAN mean Bader charges, e": {"Nb": 0.88, "Si": -0.44}}, "forms": {"as an interstitial": {"solution energy, eV": {"from diamond": {"static": {"r²SCAN": 2.78, "r²SCAN+rVV10": 2.78, "PBEsol": 2.78, "RPBE": 2.78}}, "from CH₄, leaving H₂": {"static": {"r²SCAN": 4.12, "r²SCAN+rVV10": 4.0, "PBEsol": 4.07, "RPBE": 4.23}, "with zero-point energies": {"r²SCAN": 3.54, "r²SCAN+rVV10": 3.42, "PBEsol": 3.5, "RPBE": 3.66}}}, "agreement": "r²SCAN, r²SCAN+rVV10, PBEsol and RPBE put the static solution energy from diamond from 2.78 to 2.78 eV, a spread of 0% of r²SCAN's value.", "log₁₀ of the solubility in this form": {"under CH₄ and H₂": {"100 °C": {"r²SCAN": -45.1, "r²SCAN+rVV10": -43.5, "PBEsol": -44.5, "RPBE": -46.7}, "400 °C": {"r²SCAN": -22.8, "r²SCAN+rVV10": -21.8, "PBEsol": -22.5, "RPBE": -23.7}, "800 °C": {"r²SCAN": -12.1, "r²SCAN+rVV10": -11.6, "PBEsol": -12.0, "RPBE": -12.7}}}, "r²SCAN's lowest form": {"form": "The guest lies 1.71 Å from the nearest site, which is one of Si.", "guest's nearest atoms' distances, Å": {"Si": [2.0, 2.0, 2.0, 2.0]}, "guest's Bader charge, e": -2.46, "guest's Bader volume, Å³": 13.4, "quanta of the guest's vibrations, meV": [48, 52, 66], "relaxation volume, Å³": 3.6, "strain energy of the fixed cell, eV": 0.0, "atoms around the guest (x y z from it, Å)": "Si 1.42 0.61 -1.26; Si -0.18 1.53 1.26; Si 0.18 -1.53 1.26; Si -1.42 -0.61 -1.26; Nb 2.40 -0.03 1.11; Nb -2.40 0.03 1.11; Nb -1.22 2.06 -1.11; Nb 1.22 -2.06 -1.11"}}, "at the Nb vacancy": {"lone vacancy's formation energy, eV": {"r²SCAN": 3.98, "r²SCAN+rVV10": 4.06, "PBEsol": 3.86, "RPBE": 3.6}, "solution energy, with the making of the vacancy, eV": {"from diamond": {"static": {"r²SCAN": 5.69, "r²SCAN+rVV10": 5.8, "PBEsol": 5.76, "RPBE": 5.44}}, "from CH₄, leaving H₂": {"static": {"r²SCAN": 7.04, "r²SCAN+rVV10": 7.02, "PBEsol": 7.05, "RPBE": 6.89}, "with zero-point energies": {"r²SCAN": 6.46, "r²SCAN+rVV10": 6.44, "PBEsol": 6.49, "RPBE": 6.34}}}, "binding energy, eV": {"static": {"r²SCAN": 1.06, "r²SCAN+rVV10": 1.05, "PBEsol": 0.88, "RPBE": 0.93}, "with zero-point energies": {"r²SCAN": 1.05, "r²SCAN+rVV10": 1.04, "PBEsol": 0.87, "RPBE": 0.92}}, "agreement": "r²SCAN, r²SCAN+rVV10, PBEsol and RPBE put the static binding energy from 0.88 to 1.06 eV, a spread of 17% of r²SCAN's value.", "log₁₀ of the vacancies per host atom that would trap half of the guests": {"100 °C": {"r²SCAN": -15.2, "r²SCAN+rVV10": -15.0, "PBEsol": -12.8, "RPBE": -13.5}, "400 °C": {"r²SCAN": -8.9, "r²SCAN+rVV10": -8.8, "PBEsol": -7.5, "RPBE": -7.9}, "800 °C": {"r²SCAN": -5.9, "r²SCAN+rVV10": -5.8, "PBEsol": -5.1, "RPBE": -5.3}}, "in r²SCAN": {"form": "The guest lies 1.68 Å from the nearest site, which is one of Si. Site with no atom of its own within 0.7 Å: Nb (2.6 Å from the guest).", "guest's nearest atoms' distances, Å": {"Si": [1.96, 1.96, 1.97, 1.99]}, "guest's Bader charge, e": -2.52, "guest's Bader volume, Å³": 14.5, "quanta of the guest's vibrations, meV": [53, 60, 70], "relaxation volume, Å³": -0.6, "strain energy of the fixed cell, eV": 0.0, "atoms around the guest (x y z from it, Å)": "Si -1.41 0.56 1.24; Si 0.31 1.44 -1.30; Si 1.47 -0.67 1.13; Si -0.12 -1.53 -1.26; Nb 1.21 2.02 1.11; Nb -2.41 -0.09 -1.12; Nb -1.24 -2.13 1.09; Si 1.12 0.61 3.30"}}, "at the Si vacancy": {"lone vacancy's formation energy, eV": {"r²SCAN": 2.42, "r²SCAN+rVV10": 2.56, "PBEsol": 2.78, "RPBE": 2.31}, "solution energy, with the making of the vacancy, eV": {"from diamond": {"static": {"r²SCAN": 3.34, "r²SCAN+rVV10": 3.46, "PBEsol": 3.83, "RPBE": 3.39}}, "from CH₄, leaving H₂": {"static": {"r²SCAN": 4.69, "r²SCAN+rVV10": 4.68, "PBEsol": 5.12, "RPBE": 4.84}, "with zero-point energies": {"r²SCAN": 4.12, "r²SCAN+rVV10": 4.11, "PBEsol": 4.56, "RPBE": 4.28}}}, "binding energy, eV": {"static": {"r²SCAN": 1.86, "r²SCAN+rVV10": 1.87, "PBEsol": 1.73, "RPBE": 1.69}, "with zero-point energies": {"r²SCAN": 1.84, "r²SCAN+rVV10": 1.86, "PBEsol": 1.72, "RPBE": 1.68}}, "agreement": "r²SCAN, r²SCAN+rVV10, PBEsol and RPBE put the static binding energy from 1.69 to 1.87 eV, a spread of 10% of r²SCAN's value.", "log₁₀ of the vacancies per host atom that would trap half of the guests": {"100 °C": {"r²SCAN": -25.7, "r²SCAN+rVV10": -25.9, "PBEsol": -24.0, "RPBE": -23.5}, "400 °C": {"r²SCAN": -14.5, "r²SCAN+rVV10": -14.7, "PBEsol": -13.6, "RPBE": -13.3}, "800 °C": {"r²SCAN": -9.4, "r²SCAN+rVV10": -9.4, "PBEsol": -8.8, "RPBE": -8.6}}, "in r²SCAN": {"form": "The guest lies 1.65 Å from the nearest site, which is one of Si. Site with no atom of its own within 0.7 Å: Si (1.8 Å from the guest).", "guest's nearest atoms' distances, Å": {"Si": [1.91, 1.92, 1.92]}, "guest's Bader charge, e": -2.39, "guest's Bader volume, Å³": 14.8, "quanta of the guest's vibrations, meV": [43, 63, 79], "relaxation volume, Å³": -0.7, "strain energy of the fixed cell, eV": 0.0, "atoms around the guest (x y z from it, Å)": "Si -1.13 -0.84 1.29; Si 1.30 -0.82 -1.15; Si -1.21 0.86 -1.23; Nb -1.11 2.06 1.14; Nb 1.20 2.05 -1.06; Nb -1.14 -2.09 -1.07; Nb 1.22 -2.09 1.14; Si 0.07 1.32 -3.28"}}}, "run_times": ["a perfect crystal, relaxed in r²SCAN in VASP, 5 runs (1 to 9 atoms): 56 to 686 s each on 32 vCPUs (AMD EPYC, Intel Xeon).", "a perfect crystal, relaxed in PBEsol in VASP, 4 runs (1 to 9 atoms): 35 to 513 s each on 32 vCPUs (AMD EPYC).", "a perfect crystal, relaxed in RPBE in VASP, 4 runs (1 to 9 atoms): 33 to 371 s each on 32 vCPUs (AMD EPYC, Intel Xeon).", "a perfect crystal, relaxed in r²SCAN+rVV10 in VASP, 4 runs (1 to 9 atoms): 68 to 641 s each on 32 vCPUs (AMD EPYC).", "a reference gas, relaxed in r²SCAN in VASP, with its vibrations, 2 runs (2 to 5 atoms): 197 to 443 s each on 16 vCPUs (AMD EPYC).", "a reference gas, relaxed in PBEsol in VASP, with its vibrations, 2 runs (2 to 5 atoms): 195 to 223 s each on 16 vCPUs (AMD EPYC).", "a reference gas, relaxed in RPBE in VASP, with its vibrations, 2 runs (2 to 5 atoms): 90 to 269 s each on 16 vCPUs (AMD EPYC, Intel Xeon).", "a reference gas, relaxed in r²SCAN+rVV10 in VASP, with its vibrations, 2 runs (2 to 5 atoms): 550 to 2,214 s each on 16 vCPUs (AMD EPYC).", "single points in r²SCAN and r²SCAN+rVV10 in VASP, with Bader charges by critic2, and r²SCAN's levels on the fine mesh, 12 runs (161 to 163 atoms): 4,396 to 18,581 s each on 32 vCPUs (AMD EPYC, Intel Xeon).", "a PBEsol single point in VASP, on the coarse mesh, 12 runs (161 to 163 atoms): 929 to 2,233 s each on 16 vCPUs (AMD EPYC, Intel Xeon).", "a RPBE single point in VASP, on the coarse mesh, 12 runs (161 to 163 atoms): 989 to 2,998 s each on 16 vCPUs (AMD EPYC, Intel Xeon).", "a search for forms and paths with the learned potential PET-OMat-S 1.0, which only proposes structures (163 atoms): 984 s on 8 vCPUs (AMD EPYC).", "a search for forms and paths with the learned potential PET-MAD-S 1.6, which only proposes structures (163 atoms): 5,279 s on 8 vCPUs (AMD EPYC).", "the choice of the next runs, with any further paths from the learned potential PET-OMat-S 1.0, 10 runs: 2 to 332 s each on 4 vCPUs (AMD EPYC, Intel Xeon).", "a r²SCAN single point in VASP, to screen a proposed structure, 51 runs (161 to 163 atoms): 1,033 to 4,489 s each on 16 vCPUs (AMD EPYC, Intel Xeon).", "a r²SCAN relaxation in VASP, with the guest's force constants, 9 runs (162 to 163 atoms): 3,182 to 7,254 s each on 32 vCPUs (AMD EPYC, Intel Xeon).", "a r²SCAN search for a saddle in VASP, with the guest's force constants and a descent to its ends, 7 runs (163 atoms): 5,094 to 15,595 s each on 32 vCPUs (AMD EPYC, Intel Xeon).", "a r²SCAN search for a saddle in VASP, from an elastic band, with the guest's force constants and a descent to its ends (163 atoms): 43,799 s on 32 vCPUs (AMD EPYC).", "PBEsol single points in VASP, with and without spin, 4 runs (162 to 163 atoms): 2,238 to 4,287 s each on 16 vCPUs (AMD EPYC, Intel Xeon).", "a search for single sites' forms with the learned potential PET-MAD-S 1.6, which only proposes structures, 2 runs (161 atoms): 703 to 851 s each on 4 vCPUs (AMD EPYC).", "a search for single sites' forms with the learned potential PET-OMat-S 1.0, which only proposes structures, 2 runs (161 atoms): 468 to 599 s each on 4 vCPUs (AMD EPYC).", "a r²SCAN relaxation in VASP, 2 runs (161 atoms): 1,862 to 2,012 s each on 32 vCPUs (AMD EPYC).", "a search for the guest's forms at a vacancy with the learned potential PET-OMat-S 1.0, which only proposes structures, 4 runs (162 atoms): 214 to 279 s each on 8 vCPUs (AMD EPYC, Intel Xeon).", "a search for the guest's forms at a vacancy with the learned potential PET-MAD-S 1.6, which only proposes structures, 2 runs (162 atoms): 338 to 364 s each on 8 vCPUs (AMD EPYC)."]}